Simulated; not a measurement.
{"series": "Adsorption of the compounds M(NMe2)4 on β-Si₃N₄(0001) with 6.0 NH₂ and 6.0 NH per nm²", "what_changes": "the central atom M", "about": "These values are gathered from the members' own records, and the series may have further members that aren't given here. A pair of members is compared in the methods that have both. The methods disagree on it if two put it in opposite orders, each by more than any stated margin, and it's otherwise too close to tell if one is within that margin. Signs are counted likewise. A percentage is null where the mean size is within the margin. Agreement between methods doesn't show that they're right.", "quantities": [{"quantity": "adsorption energy, in eV", "methods_and_checks": ["Plane-wave PAW DFT, with one adsorbate in a periodic slab's cell. A learned potential proposed the poses, r²SCAN+rVV10 relaxed the best, and the other functionals took its lowest structure, which they relaxed again on metals and left as it was elsewhere, so another form may be lower in them. Each value is for the lowest structure found in which the adsorbate stays whole, counted from the clean slab and the free adsorbate, and is negative for binding. A member that reacted in every start, or in effect in its lowest structure, is missing. Reactions weren't searched for and no barrier was calculated, so a member with no remark on a lower product may be only metastable too. Members can also differ in their cell, as each one's coverage shows, and unlike surfaces in their slab's thickness and in how fully they're ended."], "members": [{"member": "Ti(NMe2)4", "note": "0.7 per nm²; hydrogen-bonded; its class is unchecked against measurements", "r²SCAN+rVV10": -0.88, "rev-vdW-DF2": -0.71, "RPBE-D3": -0.91, "HSE06-D3": -0.89, "ωB97M-V": -0.91}, {"member": "Zr(NMe2)4", "note": "0.7 per nm²; hydrogen-bonded; its class is unchecked against measurements", "r²SCAN+rVV10": -0.94, "rev-vdW-DF2": -0.77, "RPBE-D3": -0.95, "HSE06-D3": -0.98, "ωB97M-V": -0.98}, {"member": "Mo(NMe2)4", "note": "0.7 per nm²; no bond to the surface; its class is unchecked against measurements", "r²SCAN+rVV10": -0.65, "rev-vdW-DF2": -0.51, "RPBE-D3": -0.66, "HSE06-D3": -0.71, "ωB97M-V": -0.7}, {"member": "Sn(NMe2)4", "note": "0.7 per nm²; hydrogen-bonded; its class is unchecked against measurements", "r²SCAN+rVV10": -0.91, "rev-vdW-DF2": -0.79, "RPBE-D3": -0.91, "HSE06-D3": -0.96, "ωB97M-V": -0.94}, {"member": "Hf(NMe2)4", "note": "0.7 per nm²; hydrogen-bonded; its class is unchecked against measurements", "r²SCAN+rVV10": -0.92, "rev-vdW-DF2": -0.75, "RPBE-D3": -0.93, "HSE06-D3": -0.95, "ωB97M-V": -0.96}], "agreement": {"margin": 0.05, "all methods": {"on_each_member's_sign": {"agree": 5, "disagree": 0}, "on_each_pair's_order": {"agree": 4, "disagree": 0, "too_close_to_tell": 6}}, "rev-vdW-DF2 against r²SCAN+rVV10": {"on_each_member's_sign": {"agree": 5, "disagree": 0}, "on_each_pair's_order": {"agree": 5, "disagree": 0, "too_close_to_tell": 5}, "mean_difference": 0.154, "mean_absolute_difference_as_percent_of_the_mean_size": 17.9, "mean_absolute_difference_in_changes_between_members_as_percent_of_their_mean_size": 21.0}, "RPBE-D3 against r²SCAN+rVV10": {"on_each_member's_sign": {"agree": 5, "disagree": 0}, "on_each_pair's_order": {"agree": 4, "disagree": 0, "too_close_to_tell": 6}, "mean_difference": -0.012, "mean_absolute_difference_as_percent_of_the_mean_size": 1.4, "mean_absolute_difference_in_changes_between_members_as_percent_of_their_mean_size": 9.7}, "HSE06-D3 against r²SCAN+rVV10": {"on_each_member's_sign": {"agree": 5, "disagree": 0}, "on_each_pair's_order": {"agree": 5, "disagree": 0, "too_close_to_tell": 5}, "mean_difference": -0.038, "mean_absolute_difference_as_percent_of_the_mean_size": 4.4, "mean_absolute_difference_in_changes_between_members_as_percent_of_their_mean_size": 19.4}, "ωB97M-V against r²SCAN+rVV10": {"on_each_member's_sign": {"agree": 5, "disagree": 0}, "on_each_pair's_order": {"agree": 5, "disagree": 0, "too_close_to_tell": 5}, "mean_difference": -0.038, "mean_absolute_difference_as_percent_of_the_mean_size": 4.4, "mean_absolute_difference_in_changes_between_members_as_percent_of_their_mean_size": 8.1}}}]}